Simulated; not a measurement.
{"reaction": "Ru(C2H5)Cp(CO) + SiF(OH)(OSiH3)2 → RuH(OSiF(OSiH3)2)(C2H5)Cp(CO)", "site": "SiF(OH)(OSiH3)2 stands for a silanol beside a fluoride. The surface is silica.", "fragment": "Ru(C2H5)Cp(CO) is a fragment of the precursor Ru(C2H5)Cp(CO)2, and the cost of making it is left out.", "what": "Oxidative addition. It breaks H–O, and makes Ru–H and Ru–O.", "abbreviations": {"Cp": "cyclopentadienyl, C5H5"}, "about": "In area-selective deposition, unwanted growth often starts at a few sites or flaws of the surface that should stay bare. This is one first reaction at such a site, of a precursor, a fragment of one, an inhibitor, a co-reactant or a by-product. The second reactant is a small molecule that stands for one site of a surface, and its other groups only cap the bonds that would go on into the solid. It's free in the gas, so it lacks the solid's stiffness, crowding and neighbouring sites, and a cap that bends round and binds can set a value or a trend. Each molecule is taken as a monomer, though some dimerise, as many of Al's do. The entropies and rates are those of two free molecules, so they don't give a chance of sticking to a surface. The reaction was listed by rule, so the same pair may react faster in another way, and its molecules may never have been made. A complex may be held by a cap, and needn't be the lowest. Formulas show which atoms were joined at the start, and no multiple bonds.", "method": {"program": "PySCF 2.15.1, in Gaussian basis sets with density fitting. Elements beyond Kr have scalar-relativistic core potentials, and lighter ones no relativity.", "search": "The learned potential OrbMol-v2 searched each molecule's shapes, conformers and spins. It sought the path from random guesses with the bonds half made, and by drawing the free molecules together, and followed each saddle down on both sides. Isomers of one complex are taken to interconvert freely.", "structures": "The lowest few forms of each molecule and the lowest path's saddles were relaxed in ωB97X-D3(BJ), in def2-TZVP with def2-SVP on C and H. So were that path's intermediates, and the reactants' complex and the deepest one where the potential binds them by over 34 kJ/mol, in one whole spin. That functional also gave the harmonic vibrations (by finite differences), the dipoles, the Mayer bond orders and the Hirshfeld charges, whose free atoms are spherical, spin-restricted Hartree–Fock ones.", "energies": "Single points on those structures in def2-TZVPD, with no counterpoise correction. ωB97M-V is the main method, and each molecule has the spin that is lowest in it. Open shells are unrestricted, and so is a singlet saddle, pair's complex or molecule with a partly filled d shell, where ωB97X-D3(BJ) finds that lower. Those states were tested for stability only in that functional, from which the others start. The d⁰ molecules of Cr, Ru and Os were tested too, unless a doubt says otherwise, but are taken as open shells only where all four functionals prefer that by 8 kJ/mol or more, since exact exchange favours it. Other singlet molecules are restricted and untested. r²SCAN has no exact exchange, and usually puts barriers too low. Spin–orbit coupling is left out, but for the levels of free O, OH and halogen atoms, which are from separate first-order PBE0 runs in our DFT code.", "thermal_terms": "Ideal gases at 1 bar, of rigid rotors with unscaled harmonic vibrations, each in one conformer. The entropy of modes under about 100 cm⁻¹ is damped by Grimme's formula. All the methods share these terms.", "rates": "Transition-state theory from the free reactants over each saddle, with Eckart's tunnelling. That is in series with their meeting, as hard spheres 5 Å across, and with the products' parting, by detailed balance with such a meeting (or for a single product, with its falling apart at kT/h). They're forward rates, in the limit of high pressure, with any complex in a steady state. An error of 10 kJ/mol changes one eightfold at 300 °C. The shared entropies' error can be tenfold too, and isn't in the spread."}, "known_errors": ["Against measurements on small molecules, ωB97M-V missed three of our five marks. Its reaction enthalpies are off by 7 kJ/mol on average (8%) in 27 cases with no transition metal, which passed, and by 20 (24%) in 14 with one, which missed. Its 16 rates of abstraction are off threefold on average, which passed. Its 12 other rates are off twentyfold, and their changes between like cases by 106%, which missed. The worst are its only two of transition metals: Ti(NMe2)4 with NH3 is ten million times too slow, for no known reason, and Fe(CO)4 with H2, which changes spin, 20,000 times too fast. Its 20 activation energies are off by 7 kJ/mol (42%), which missed. In that order CCSD(T), which lacks that Ti case, is off by 6%, 16%, elevenfold, eightfold and 21%. Four more cases have no calculated rate. Nearly all the rates are of silanes and germanes, and none is of Mo, W, Ru, Rh or Ir, nor of an exchange between centres, a silylation, an addition to an oxo or a transfer of O.", "In 47 random cases with a rate, most of them small, a separate search from other random starts gave one over ten times higher in 1 (2%), by 300,000 times, and over ten times lower in 2.", "DFT refines only the potential's lowest saddle for a stage, unless that fails. ", "No site's model was checked against a measurement on a surface. So a small difference between two sites may be chance."], "molecules": {"Ru(C2H5)Cp(CO)": {"spin": "singlet", "charges_e": ["Ru +0.29"], "dipole_D": 2.5, "symmetry_number": 1}, "SiF(OH)(OSiH3)2": {"spin": "singlet", "reacting_bonds": ["H–O 0.96 Å, order 0.93"], "dipole_D": 1.27, "symmetry_number": 1}, "RuH(OSiF(OSiH3)2)(C2H5)Cp(CO)": {"spin": "singlet", "reacting_bonds": ["Ru–H 1.58 Å, order 0.77", "Ru–O 2.06 Å, order 0.55"], "charges_e": ["Ru +0.45"], "dipole_D": 6.2, "symmetry_number": 1}}, "the_parted_bond_in_the_product": "H–O 2.31 Å, order 0.00", "reaction_enthalpy_at_298_K_kJ_mol": {"ωB97M-V": 18.3, "PW6B95-D3(BJ)": 23.6, "PBE0-D3(BJ)": 22.0, "r²SCAN-D4": -0.7, "range": "24.3 kJ/mol, 150% of their mean size", "signs": "too near zero to tell"}, "of_which_zero_point_kJ_mol": 5.6, "reaction_entropy_at_298_K_J_mol_K": -208.5, "ωB97M-V_reaction_free_energy_at_1_bar_kJ_mol": {"100 °C": 96.8, "200 °C": 118.5, "300 °C": 140.2, "400 °C": 161.9}, "paths": [{"whole_spin": "singlet", "tries": 324, "path": "The lowest found. A lower one may exist.", "stages": [{"saddle_between": "the reactants' complex and the product, by descents on the potential, whose saddle is like this one", "imaginary_mode_cm-1": "1137i", "enthalpy_over_the_free_reactants_at_298_K_kJ_mol": {"ωB97M-V": 64.6, "PW6B95-D3(BJ)": 66.1, "PBE0-D3(BJ)": 61.9, "r²SCAN-D4": 41.2, "range": "24.9 kJ/mol, 43% of their mean size", "signs": "agree"}, "of_which_zero_point_kJ_mol": -1.3, "entropy_at_298_K_J_mol_K": -215.1, "parting": ["H–O 1.39 Å, order 0.26"], "forming": ["Ru–H 1.61 Å, order 0.60", "Ru–O 2.16 Å, order 0.38"], "charge_on_the_first_reactants_atoms_e": 0.27, "structure_Å": "Ru 0.00 0.00 0.00; C 0.45 -0.07 -2.06; H 1.15 -0.91 -2.17; H -0.49 -0.38 -2.56; C 1.02 1.18 -2.71; H 1.97 1.49 -2.23; H 0.33 2.03 -2.64; H 1.24 1.02 -3.78; C 0.75 0.92 1.84; H 0.17 1.66 2.39; C 0.74 -0.49 2.06; H 0.17 -1.03 2.81; C 1.66 -1.08 1.13; H 1.87 -2.14 1.03; C 2.23 -0.05 0.35; H 2.95 -0.18 -0.46; C 1.65 1.20 0.75; H 1.90 2.18 0.36; C -1.25 1.27 -0.50; O -2.00 2.09 -0.80; O -1.31 -1.64 -0.51; H -1.32 -0.74 0.55; Si -0.76 -3.13 -0.32; F -0.51 -3.45 1.23; O -1.86 -4.18 -0.89; Si -3.35 -3.96 -1.54; H -3.91 -5.30 -1.84; H -4.24 -3.25 -0.59; H -3.25 -3.17 -2.80; O 0.67 -3.42 -1.04; Si 1.09 -3.83 -2.57; H 2.38 -3.16 -2.89; H 0.05 -3.39 -3.53; H 1.27 -5.30 -2.67"}], "lowest_complexes_found": [{"what": "the reactants' complex", "enthalpy_over_the_free_reactants_at_298_K_kJ_mol": {"ωB97M-V": -42.5, "PW6B95-D3(BJ)": -41.9, "PBE0-D3(BJ)": -43.1, "r²SCAN-D4": -43.2, "range": "1.3 kJ/mol, 3% of their mean size", "signs": "agree"}, "entropy_at_298_K_J_mol_K": -205.5, "parting": ["H–O 0.98 Å, order 0.87"], "forming": ["Ru–H 2.53 Å, order 0.03", "Ru–O 3.49 Å, order 0.00"], "charge_on_the_first_reactants_atoms_e": 0.14}]}], "rates": {"°C": [100, 200, 300, 400], "log10_rate_constant_cm3_per_molecule_and_s": {"ωB97M-V": [-26.4, -24.5, -23.3, -22.3], "PW6B95-D3(BJ)": [-26.6, -24.7, -23.4, -22.5], "PBE0-D3(BJ)": [-26.0, -24.2, -23.0, -22.1], "r²SCAN-D4": [-23.1, -21.9, -21.1, -20.5], "range": [3.5, 2.8, 2.3, 2.0]}, "ωB97M-V_log10_chance_per_collision": [-16.7, -14.9, -13.7, -12.8], "ωB97M-V_limited_at_300_°C_by": "a saddle", "ωB97M-V_tunnelling_factor_at_the_highest_saddle": [2.5, 1.7, 1.5, 1.3]}, "doubts": ["Some of these results are doubtful; see the notes after them."], "notes_on_the_results": {"doubts": ["In ωB97X-D3(BJ) RuH(OSiF(OSiH3)2)(C2H5)Cp(CO) has a singlet form at least 80 kJ/mol lower, in which a new C–H bond has formed, so it may not last."]}, "run_times": ["search over shapes, conformers and spins, with the learned potential OrbMol-v2, 2 runs (14 to 20 atoms): 97 to 138 s each on 4 vCPUs (AMD EPYC).", "ωB97X-D3(BJ) relaxations and vibrations, and single points in four functionals, in PySCF, 2 runs (14 to 20 atoms): 922 to 1,433 s each on 8 vCPUs (AMD EPYC).", "search over shapes, conformers and spins, with the learned potential OrbMol-v2 (34 atoms): 208 s on 16 vCPUs (Intel Xeon).", "ωB97X-D3(BJ) relaxations and vibrations, and single points in four functionals, in PySCF (34 atoms): 11,369 s on 32 vCPUs (AMD EPYC).", "search for a reaction's path, with the learned potential OrbMol-v2, 3 runs (34 atoms): 1,104 to 2,304 s each on 16 vCPUs (AMD EPYC, Intel Xeon).", "ωB97X-D3(BJ) saddle search and vibrations, and single points in four functionals, in PySCF (34 atoms): 5,871 s on 32 vCPUs (Intel Xeon).", "ωB97X-D3(BJ) relaxation of a complex, its vibrations, and single points in four functionals, in PySCF (34 atoms): 8,829 s on 32 vCPUs (AMD EPYC)."]}